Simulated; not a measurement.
{"material": "amorphous Si₇₆Al₂₄ oxynitride with 32% N", "family": "silicate, aluminate and oxynitride glasses", "design": {"Al": 24, "Mg": 0, "Sr": 0, "La": 0, "Y": 0, "Sc": 0, "Ta": 0, "Ti": 0, "nitrogen": 32}, "nominal_atomic_percent": {"Si": 29.0, "Al": 9.16, "O": 42.05, "N": 19.79}, "method": "One small cell of this glass, which a learned potential quenched from the melt. r²SCAN in the DFT code relaxed the atoms without spin, in a cell whose volume the potential had set, and HSE06 was run on the result. A gap lies between a cell's highest filled and lowest empty levels at Γ, so tail and defect states count. The formation energy is from the elements' crystals and O₂ and N₂ molecules, with no correction. The quench is many orders of magnitude faster than any real melt's, and the glass has no hydrogen or pores, so a deposited film may be denser or lighter. This composition may crystallise, unmix or lose nitrogen when it is really melted.", "check_against_measurements": "None of these values has been checked against measurements.", "atoms_in_the_cell": {"Al": 7, "N": 15, "O": 32, "Si": 22}, "shows_crystalline_order": false, "formation_energy_ev_per_atom": -2.268, "r2scan_gap_ev": 4.236, "hse06_gap_ev": 5.196, "relaxation": {"converged": true, "steps": 6, "energy_change_ev": -0.093, "largest_force_left_ev_per_angstrom": 0.045}, "structure_from_the_learned_potential": {"cubic_cell_side_angstrom": 9.843, "positions_angstrom": {"Al": [[4.561, 8.305, 1.226], [7.793, 7.125, 3.03], [5.141, 5.667, 2.741], [9.83, 5.065, 0.367], [0.276, 6.559, 6.841], [3.85, 9.622, 6.757], [0.975, 9.35, 6.188]], "N": [[8.42, 7.221, 6.76], [4.16, 6.159, 8.252], [0.489, 3.304, 4.171], [6.264, 5.029, 6.473], [3.199, 7.878, 0.041], [6.03, 7.463, 0.108], [7.743, 9.376, 8.967], [1.817, 5.471, 0.552], [6.611, 7.211, 4.537], [0.513, 0.931, 2.166], [8.011, 4.12, 4.573], [0.533, 8.883, 0.078], [9.31, 6.194, 3.475], [8.224, 8.579, 1.872], [0.123, 1.597, 9.287]], "O": [[1.858, 2.786, 7.666], [0.304, 5.003, 6.112], [7.208, 0.013, 6.256], [4.178, 8.559, 5.391], [8.511, 6.211, 0.142], [6.194, 7.622, 7.263], [5.342, 4.494, 3.969], [8.414, 1.227, 4.135], [1.01, 0.676, 4.934], [2.771, 3.75, 2.922], [9.474, 9.509, 7.33], [9.226, 4.09, 1.752], [9.226, 2.585, 6.747], [2.182, 9.306, 7.563], [5.692, 9.646, 1.197], [4.417, 3.497, 7.753], [1.023, 8.201, 2.823], [4.662, 7.565, 2.881], [5.999, 9.824, 3.991], [6.283, 2.329, 5.319], [0.917, 7.713, 5.448], [3.683, 1.408, 6.335], [1.451, 6.739, 8.099], [2.936, 3.83, 5.57], [2.152, 2.951, 0.759], [6.777, 5.911, 2.013], [4.248, 5.03, 1.382], [9.672, 4.204, 8.734], [2.564, 0.614, 0.207], [6.3, 4.849, 9.222], [2.014, 5.838, 4.069], [4.692, 9.195, 8.198]], "Si": [[0.066, 9.045, 1.768], [5.035, 7.646, 8.488], [9.321, 3.737, 5.619], [2.158, 9.082, 9.288], [0.879, 7.0, 3.922], [2.621, 6.378, 9.174], [6.371, 3.956, 5.066], [3.24, 2.843, 6.835], [9.365, 0.044, 8.964], [9.096, 4.51, 3.282], [6.992, 0.912, 4.917], [1.328, 1.584, 0.736], [2.09, 4.205, 4.278], [6.95, 6.602, 6.132], [7.031, 8.917, 0.627], [0.31, 2.836, 8.119], [0.178, 1.461, 3.797], [5.331, 8.344, 4.288], [5.266, 4.857, 7.914], [7.797, 8.746, 7.311], [6.947, 5.995, 0.333], [2.77, 4.332, 1.388]]}}, "structure_relaxed_by_dft": {"cubic_cell_side_angstrom": 9.843, "positions_angstrom": {"Al": [[4.592, 8.308, 1.231], [7.784, 7.129, 3.038], [5.152, 5.636, 2.734], [9.822, 5.076, 0.366], [0.274, 6.544, 6.855], [3.89, 9.645, 6.758], [0.988, 9.361, 6.187]], "N": [[8.414, 7.183, 6.785], [4.156, 6.153, 8.271], [0.473, 3.319, 4.172], [6.239, 5.009, 6.475], [3.241, 7.906, 0.016], [6.029, 7.466, 0.119], [7.756, 9.361, 8.978], [1.806, 5.506, 0.569], [6.615, 7.195, 4.556], [0.517, 0.927, 2.166], [7.998, 4.118, 4.575], [0.561, 8.896, 0.085], [9.303, 6.192, 3.468], [8.224, 8.585, 1.875], [0.139, 1.581, 9.266]], "O": [[1.842, 2.765, 7.63], [0.309, 4.989, 6.121], [7.215, 9.831, 6.245], [4.19, 8.564, 5.398], [8.505, 6.214, 0.137], [6.185, 7.611, 7.273], [5.333, 4.469, 3.967], [8.422, 1.221, 4.139], [1.012, 0.69, 4.928], [2.72, 3.748, 2.904], [9.477, 9.476, 7.323], [9.229, 4.084, 1.753], [9.203, 2.606, 6.762], [2.201, 9.352, 7.565], [5.702, 9.664, 1.204], [4.381, 3.499, 7.767], [1.022, 8.199, 2.829], [4.69, 7.564, 2.881], [6.016, 9.81, 3.99], [6.274, 2.313, 5.307], [0.902, 7.716, 5.454], [3.709, 1.424, 6.306], [1.46, 6.753, 8.095], [2.938, 3.824, 5.551], [2.102, 2.988, 0.718], [6.787, 5.892, 2.015], [4.235, 5.023, 1.386], [9.705, 4.223, 8.727], [2.6, 0.639, 0.237], [6.304, 4.844, 9.209], [2.006, 5.841, 4.067], [4.711, 9.216, 8.195]], "Si": [[0.069, 9.044, 1.77], [5.002, 7.656, 8.507], [9.317, 3.733, 5.614], [2.191, 9.125, 9.296], [0.862, 6.996, 3.926], [2.619, 6.395, 9.184], [6.363, 3.94, 5.068], [3.227, 2.842, 6.821], [9.379, 0.032, 8.947], [9.083, 4.508, 3.275], [6.998, 0.901, 4.914], [1.335, 1.584, 0.734], [2.072, 4.208, 4.274], [6.936, 6.577, 6.152], [7.022, 8.914, 0.625], [0.302, 2.845, 8.119], [0.176, 1.475, 3.79], [5.346, 8.337, 4.301], [5.253, 4.848, 7.923], [7.78, 8.718, 7.318], [6.947, 5.989, 0.324], [2.752, 4.344, 1.38]]}}, "run_times": ["a learned potential's quench at 7 K/ps in LAMMPS, 4 melts to a run, 4 runs (401 atoms): 4,653 to 4,740 s each on 4 vCPUs (AMD EPYC).", "a learned potential's quench of 6 small cells in LAMMPS (81 atoms): 264 s on 4 vCPUs (AMD EPYC).", "r²SCAN relaxation, 6 runs (76 to 81 atoms): 21 to 48 s each on 16 vCPUs (AMD EPYC, Intel Xeon).", "r²SCAN single point, 6 runs (76 to 81 atoms): 9 to 17 s each on 16 vCPUs (AMD EPYC, Intel Xeon).", "HSE06 single point, 6 runs (76 to 81 atoms): 11 to 28 s each on 16 vCPUs (AMD EPYC, Intel Xeon)."]}